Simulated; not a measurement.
{"reaction": "Rh(MeCp) + SiH2Cl2 → Rh(SiH2Cl)(MeCp)Cl", "what": "Oxidative addition in the gas: the metal inserts into the Si–Cl bond of SiH2Cl2.", "abbreviations": {"MeCp": "methylcyclopentadienyl, C6H7"}, "about": "One reaction of two uncharged molecules in the gas. The first is a precursor for atomic layer or chemical vapour deposition, a fragment of one or the product of its earlier exchanges, and the other a co-reactant, etchant, by-product or radical that it may meet. Such reactions run where doses overlap, and are only analogues of those on a surface. The reaction was listed by rule, so the same pair may react faster in another way, and its molecules may never have been made. Each is taken as a monomer, though some, such as BH3 and many of Al's, dimerise. Formulas show which atoms are joined, and no multiple bonds.", "method": {"program": "PySCF 2.15.1, in Gaussian basis sets with density fitting. Elements beyond Kr have scalar-relativistic core potentials, and lighter ones no relativity.", "search": "The learned potential OrbMol-v2 searched each molecule's shapes, conformers and spins. It sought the path from random guesses with the bonds half made, and by drawing the free molecules together, and followed each saddle down on both sides. Isomers of one complex are taken to interconvert freely.", "structures": "The lowest few forms of each molecule and the lowest path's saddles were relaxed in ωB97X-D3(BJ), in def2-TZVP with def2-SVP on C and H. So were that path's intermediates, and the reactants' complex and the deepest one where the potential binds them by over 34 kJ/mol, in one whole spin. That functional also gave the harmonic vibrations (by finite differences), the dipoles, the Mayer bond orders and the Hirshfeld charges, whose free atoms are spherical, spin-restricted Hartree–Fock ones.", "energies": "Single points on those structures in def2-TZVPD, with no counterpoise correction. ωB97M-V is the main method, and each molecule has the spin that is lowest in it. Open shells are unrestricted, and so is a singlet saddle, pair's complex or molecule with a partly filled d shell, where ωB97X-D3(BJ) finds that lower. Those states were tested for stability only in that functional, from which the others start. The d⁰ molecules of Cr, Ru and Os were tested too, unless a doubt says otherwise, but are taken as open shells only where all four functionals prefer that by 8 kJ/mol or more, since exact exchange favours it. Other singlet molecules are restricted and untested. r²SCAN has no exact exchange, and usually puts barriers too low. Spin–orbit coupling is left out, but for the levels of free O, OH and halogen atoms, which are from separate first-order PBE0 runs in our DFT code.", "thermal_terms": "Ideal gases at 1 bar, of rigid rotors with unscaled harmonic vibrations, each in one conformer. The entropy of modes under about 100 cm⁻¹ is damped by Grimme's formula. All the methods share these terms.", "rates": "Transition-state theory from the free reactants over each saddle, with Eckart's tunnelling. That is in series with their meeting, as hard spheres 5 Å across, and with the products' parting, by detailed balance with such a meeting (or for a single product, with its falling apart at kT/h). They're forward rates, in the limit of high pressure, with any complex in a steady state. An error of 10 kJ/mol changes one eightfold at 300 °C. The shared entropies' error can be tenfold too, and isn't in the spread."}, "known_errors": ["Against measurements on small molecules, ωB97M-V missed three of our five marks. Its reaction enthalpies are off by 7 kJ/mol on average (8%) in 27 cases with no transition metal, which passed, and by 20 (24%) in 14 with one, which missed. Its 16 rates of abstraction are off threefold on average, which passed. Its 12 other rates are off twentyfold, and their changes between like cases by 106%, which missed. The worst are its only two of transition metals: Ti(NMe2)4 with NH3 is ten million times too slow, for no known reason, and Fe(CO)4 with H2, which changes spin, 20,000 times too fast. Its 20 activation energies are off by 7 kJ/mol (42%), which missed. In that order CCSD(T), which lacks that Ti case, is off by 6%, 16%, elevenfold, eightfold and 21%. Four more cases have no calculated rate. Nearly all the rates are of silanes and germanes, and none is of Mo, W, Ru, Rh or Ir, nor of an exchange between centres, a silylation, an addition to an oxo or a transfer of O.", "In 47 random cases with a rate, most of them small, a separate search from other random starts gave one over ten times higher in 1 (2%), by 300,000 times, and over ten times lower in 2.", "DFT refines only the potential's lowest saddle for a stage, unless that fails. "], "molecules": {"Rh(MeCp)": {"spin": "triplet", "other_spins_over_it_kJ_mol": {"singlet, as one determinant that mixes spins (⟨S²⟩ is 1.00 in ωB97M-V), so the pure spin's gap can be twice this": {"ωB97M-V": 26.9, "PW6B95-D3(BJ)": 24.5, "PBE0-D3(BJ)": 25.5, "r²SCAN-D4": 23.5}}, "charges_e": ["Rh +0.23"], "dipole_D": 1.52, "symmetry_number": 1}, "SiH2Cl2": {"spin": "singlet", "reacting_bonds": ["Si–Cl 2.04 Å, order 1.18"], "charges_e": ["Si +0.35"], "dipole_D": 1.23, "symmetry_number": 2}, "Rh(SiH2Cl)(MeCp)Cl": {"spin": "singlet", "reacting_bonds": ["Rh–Si 2.31 Å, order 0.90", "Rh–Cl 2.27 Å, order 0.84"], "charges_e": ["Rh +0.28"], "dipole_D": 5.93, "symmetry_number": 1}}, "the_parted_bond_in_the_product": "Si–Cl 2.92 Å, order 0.11", "reaction_enthalpy_at_298_K_kJ_mol": {"ωB97M-V": -162.5, "PW6B95-D3(BJ)": -173.8, "PBE0-D3(BJ)": -183.2, "r²SCAN-D4": -217.8, "range": "55.3 kJ/mol, 30% of their mean size", "signs": "agree"}, "of_which_zero_point_kJ_mol": 5.9, "reaction_entropy_at_298_K_J_mol_K": -178.1, "ωB97M-V_reaction_free_energy_at_1_bar_kJ_mol": {"100 °C": -95.0, "200 °C": -75.8, "300 °C": -56.6, "400 °C": -37.5}, "paths": [{"whole_spin": "singlet", "tries": 88, "path": "The lowest found. A lower one may exist.", "stages": [{"no_barrier": "On the potential the free reactants can fall together into an intermediate with both the old and the new bonds with no barrier. ωB97X-D3(BJ) single points at 22 places on that approach, from +47 to -150 kJ/mol over those molecules in their lowest spins, show none over 4 kJ/mol, though one between two of them wouldn't show, and that functional and basis tend to bind more than ωB97M-V does."}, {"saddle_between": "an intermediate with both the old and the new bonds and the product, by descents on the potential, whose saddle is like this one", "imaginary_mode_cm-1": "103i", "enthalpy_over_the_free_reactants_at_298_K_kJ_mol": {"ωB97M-V": -121.5, "PW6B95-D3(BJ)": -133.7, "PBE0-D3(BJ)": -136.1, "r²SCAN-D4": -164.4, "range": "42.9 kJ/mol, 31% of their mean size", "signs": "agree"}, "of_which_zero_point_kJ_mol": 3.7, "entropy_at_298_K_J_mol_K": -193.6, "parting": ["Si–Cl 2.32 Å, order 0.64"], "forming": ["Rh–Si 2.25 Å, order 0.79", "Rh–Cl 2.40 Å, order 0.50"], "other_bonds_between_the_two": ["Rh–Cl 2.47 Å, order 0.42"], "charge_on_the_first_reactants_atoms_e": 0.19, "structure_Å": "Rh 0.00 0.00 0.00; C -2.02 0.91 -2.57; H -2.68 0.05 -2.76; H -2.48 1.53 -1.79; H -1.97 1.52 -3.49; C -0.65 0.46 -2.17; C -0.13 -0.83 -2.18; H -0.66 -1.73 -2.49; C 1.21 -0.77 -1.60; H 1.87 -1.63 -1.48; C 1.57 0.60 -1.41; H 2.54 0.97 -1.07; C 0.38 1.35 -1.62; H 0.28 2.43 -1.52; Cl 0.44 -1.66 1.77; Si 0.58 0.49 2.11; H 1.94 1.12 2.17; H 0.10 0.52 3.51; Cl -1.45 1.33 1.38"}]}, {"whole_spin": "triplet", "tries": 88, "path": "The lowest found. A lower one may exist.", "stages": [{"no_barrier": "On the potential the free reactants can fall together into the product with no barrier. ωB97X-D3(BJ) single points at 18 places on that approach, from -21 to -127 kJ/mol over those molecules in their lowest spins, show none over 4 kJ/mol, though one between two of them wouldn't show, and that functional and basis tend to bind more than ωB97M-V does."}], "lowest_complexes_found": [{"what": "the reactants' complex", "enthalpy_over_the_free_reactants_at_298_K_kJ_mol": {"ωB97M-V": -127.7, "PW6B95-D3(BJ)": -134.8, "PBE0-D3(BJ)": -149.6, "r²SCAN-D4": -181.1, "range": "53.4 kJ/mol, 36% of their mean size", "signs": "agree"}, "entropy_at_298_K_J_mol_K": -170.5, "parting": ["Si–Cl 2.08 Å, order 1.07"], "forming": ["Rh–Si 2.28 Å, order 0.85", "Rh–Cl 3.30 Å, order 0.08"], "other_bonds_between_the_two": ["Rh–H 1.61 Å, order 0.61"], "charge_on_the_first_reactants_atoms_e": 0.2, "spin_on_them": 1.82}]}], "rates": {"whole_spin": "triplet", "no_saddle": "The methods enter only by the reaction's free energy, so their agreement says nothing of the rate's error.", "°C": [100, 200, 300, 400], "log10_rate_constant_cm3_per_molecule_and_s": {"hard spheres": [-9.6, -9.5, -9.5, -9.4]}, "ωB97M-V_log10_chance_per_collision": [0.0, 0.0, 0.0, 0.0], "ωB97M-V_limited_at_300_°C_by": "the reactants' meeting, so this is only a ceiling, and the need to line up can make the real rate far lower"}, "doubts": ["A single product has to lose its energy in collisions, so at a reactor's low pressure the rate can be far lower, or the product may fall apart in another way.", "Some of these results are doubtful; see the notes after them."], "notes_on_the_results": {"doubts": ["The rate is the triplet path's, which the products in their lowest spins can reach only by a change of spin. That crossing wasn't calculated, and can make it far slower, unless they can first form in that spin at little cost."]}, "run_times": ["search over shapes, conformers and spins, with the learned potential OrbMol-v2, 3 runs (5 to 19 atoms): 13 to 132 s each on 4 vCPUs (AMD EPYC, Intel Xeon).", "ωB97X-D3(BJ) relaxations and vibrations, and single points in four functionals, in PySCF (14 atoms): 1,414 s on 8 vCPUs (AMD EPYC).", "ωB97X-D3(BJ) relaxations and vibrations, and single points in four functionals, in PySCF (5 atoms): 66 s on 4 vCPUs (AMD EPYC).", "ωB97X-D3(BJ) relaxations and vibrations, and single points in four functionals, in PySCF, 2 runs (19 atoms): 2,115 to 3,434 s each on 16 vCPUs (AMD EPYC, Intel Xeon).", "search for a reaction's path, with the learned potential OrbMol-v2, 2 runs (19 atoms): 417 to 643 s each on 16 vCPUs (AMD EPYC, Intel Xeon).", "ωB97X-D3(BJ) single points along a path, in PySCF, 2 runs (19 atoms): 2,010 to 3,410 s each on 8 vCPUs (AMD EPYC).", "ωB97X-D3(BJ) saddle search and vibrations, and single points in four functionals, in PySCF (19 atoms): 2,125 s on 8 vCPUs (AMD EPYC).", "ωB97X-D3(BJ) relaxation of a complex, its vibrations, and single points in four functionals, in PySCF (19 atoms): 3,037 s on 8 vCPUs (AMD EPYC)."]}